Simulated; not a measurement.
{"subject": "Diffusion of Cl in place of Si, with one Si vacancy, along the coherent interface of C54 TiSi2(001) with O-terminated α-quartz SiO2(0001)", "series": ["Vacancies, alone or with a guest, diffusing along the coherent interface of C54 TiSi2(001) with O-terminated α-quartz SiO2(0001), in which the moving element changes", "Diffusion of Cl in place of Si, with one Si vacancy, along interfaces of TiSi2 (C54), in which the liner or cap changes"], "method": "Plane-wave PAW r²SCAN, at a cutoff of 540 eV, with no spin–orbit coupling, zero-point energy, tunnelling or entropy. The periodic cell has 108 sites and one defect, 8.2 Å from its images. Its size is fixed, as are the atoms at its second interface, 12.8 Å away through the TiSi2 and 11.5 Å on the other side. The perfect crystal's cell has 96 sites, and meshes that are about as dense. A learned potential proposed the defect's forms and the hops between them, some of several atoms at once, from 4.5 Å into the TiSi2, where heights are negative, to 1.0 Å beyond the interface. Any Si site of the SiO2 in that zone counted as the wire's do. The guest wasn't tried on the other sites of the SiO2 or inside that, where it may lie lower. An optimiser of ours then relaxed on r²SCAN's forces the forms that might be lowest, and the forms and saddles of the lowest routes, aiming at 0.03 eV/Å, on 6 k-points and with a Gaussian smearing of 0.25 eV. Those runs had no spin. It passed by those of the host's hops that the potential, corrected by the case's DFT results, put about 0.3 eV or more under their route's top. For some lesser hop it found only a path that stays under the route's top, and no saddle. Hops in which atoms pass from site to site in a ring round the cell, or that take an antisite about half its width from the rest of the defect, were left out. Each relaxed hop was traced from end to end, in steps that move no atom by more than about 1 Å, so a short one may have no points but its ends and its top. No frequencies were calculated. Each energy is a single point on 41 k-points, with a search for lower electronic states, extrapolated from a smearing of 0.15 eV. There the program solves a few k-points and interpolates to the rest, and the search's trials take a coarser mesh. The other methods are such single points on r²SCAN's deciding structures, on 41 k-points, scaled to their own volume of TiSi2: PBEsol (510 eV, lengths × 0.996) and RPBE (510 eV, lengths × 1.0114). Lengths, charges and moments are r²SCAN's. A route is a chain of hops that carries Cl on without end, at least partly along the named direction, and its migration barrier is its highest point over that defect's lowest form. A guest and its vacancy or extra atom travel together, within about half the cell's width, so routes on which they part are left out. Of the host's atoms only Si was sent from site to site, so forms and routes with antisites weren't sought, though any that turned up count. They could raise or lower the barrier. Each migration barrier counts from the lowest state in its own cell, so where the interface binds the mover it can have a higher one than the crystal and still carry more.", "known_errors": "In random cases without a gap, a second search, twice as hard and on another potential, changed the easiest direction's value by 0.03 eV on average (2% of the mean value), and by over 0.1 eV in 4 of 32, and the other direction's by 0.02 eV on average (1% of the mean value), and by over 0.1 eV in 3 of 32. In tests, mostly of metals' grain boundaries, a new search in a cell of about twice the area changed the easiest direction's value by 0.15 eV on average (8% of the mean value), and by over 0.1 eV in 7 of 12, and the other direction's by 0.13 eV on average (6% of the mean value), and by over 0.1 eV in 3 of 11. One ordered boundary or interface at 0 K isn't a real one, which is more disordered and has many routes. ", "lab_check": "This sort missed its lab check, of activation energies along wires' interfaces. Differences between liners or caps were off by 0.39 eV, or 128% of their measured size. Real liners and caps are often amorphous, and ours are crystals.", "clean_interface": {"method": "r²SCAN", "surface_cells_of_wire_and_partner": [1, 1], "angle_between_their_shortest_lattice_vectors_deg": 0.1, "wire_strain_percent": 0, "partner_principal_strains_percent": [-2.9, -3.4], "wire_thickness_A": 12.8, "partner_thickness_A": 11.4, "wire_atoms_in_a_full_layer": 9, "wire_atoms_added_at_the_interface": -6, "wires_outer_layers": [{"atoms": 3, "spacing_from_the_partners_first_layer_A": 0.36}, {"atoms": 9, "spacing_from_the_partners_first_layer_A": 2.23}], "pairs_across_the_interface": {"Si-O": {"shortest_A": 1.65, "within_2.12_A": {"pairs_per_nm2": 6.8, "mean_A": 1.7}}, "Si-Si": {"shortest_A": 2.88}, "Ti-O": {"shortest_A": 1.94, "within_2.71_A": {"pairs_per_nm2": 11.9, "mean_A": 2.22}}, "Ti-Si": {"shortest_A": 2.91, "within_3.25_A": {"pairs_per_nm2": 3.4, "mean_A": 3.07}}}, "work_of_parting_one_layer_within_the_wire_J_m2": 3.26, "found_by": "learned potentials' searches over translations and the number of the wire's formula units, with the lowest forms relaxed in r²SCAN. The orientation and termination were chosen, and the interface was kept sharp."}, "in_the_perfect_crystal": [{"defect": "Cl in place of Si, with one Si vacancy", "searched": {"PET-MAD": {"starts": 48, "forms": 19, "paths": 69}, "r²SCAN": {"forms": 6, "paths": 5, "further_tops_looked_at": 7}}, "forms": [{"form": "A", "Cl": {"neighbours_A": {"Ti": [2.47, 2.54, 2.6, 2.71, 2.78], "Si": [2.78, 2.87, 2.88, 2.99, 3.13]}, "next_atom_beyond_those_A": 3.19, "Voronoi_volume_A3": 16.4, "from_the_nearest_Si_site_A": 0.13, "Bader_charge_e": -0.83}, "emptiest_Si_site_before_it_was_emptied": {"neighbours_A": {"Si": [2.52, 2.52, 2.67, 2.79, 2.79, 3.19, 3.19, 3.19, 3.19], "Ti": [2.55, 2.55, 2.74, 2.74, 2.78]}, "next_atom_beyond_those_A": 4.18, "Voronoi_volume_A3": 13.9}, "nearest_atom_to_that_site_now_A": 2.4, "Cl_to_that_A": 2.4, "over_the_lowest_form_eV": {"r²SCAN": 0.0}}, {"form": "B", "Cl": {"neighbours_A": {"Ti": [2.35, 2.54, 2.58, 2.64], "Si": [2.73, 2.96, 2.98]}, "next_atom_beyond_those_A": 3.06, "Voronoi_volume_A3": 16.5, "from_the_nearest_Si_site_A": 0.39, "Bader_charge_e": -0.84}, "emptiest_Si_site_before_it_was_emptied": {"neighbours_A": {"Si": [2.52, 2.52, 2.67, 2.79, 2.79, 3.19, 3.19, 3.19, 3.19], "Ti": [2.55, 2.55, 2.74, 2.74, 2.78]}, "next_atom_beyond_those_A": 4.18, "Voronoi_volume_A3": 13.9}, "nearest_atom_to_that_site_now_A": 2.4, "Cl_to_that_A": 2.4, "over_the_lowest_form_eV": {"r²SCAN": 0.29}}, {"form": "C", "Cl": {"neighbours_A": {"Ti": [2.5, 2.5, 2.62, 2.62, 2.73], "Si": [2.8, 2.83, 2.83, 2.93, 2.93, 3.22, 3.22, 3.24, 3.24]}, "next_atom_beyond_those_A": 4.17, "Voronoi_volume_A3": 14.8, "from_the_nearest_Si_site_A": 0.02, "Bader_charge_e": -0.83}, "emptiest_Si_site_before_it_was_emptied": {"neighbours_A": {"Si": [2.52, 2.52, 2.67, 2.79, 2.79, 3.19, 3.19, 3.19, 3.19], "Ti": [2.55, 2.55, 2.74, 2.74, 2.78]}, "next_atom_beyond_those_A": 4.18, "Voronoi_volume_A3": 13.9}, "nearest_atom_to_that_site_now_A": 2.43, "Cl_to_that_A": 5.47, "over_the_lowest_form_eV": {"r²SCAN": 0.81}}, {"form": "D", "Cl": {"neighbours_A": {"Ti": [2.49, 2.51, 2.63, 2.68, 2.76], "Si": [2.78, 2.8, 2.83, 2.94, 2.94, 3.21, 3.23, 3.24, 3.25]}, "next_atom_beyond_those_A": 4.14, "Voronoi_volume_A3": 15.0, "from_the_nearest_Si_site_A": 0.04, "Bader_charge_e": -0.82}, "emptiest_Si_site_before_it_was_emptied": {"neighbours_A": {"Si": [2.52, 2.52, 2.67, 2.79, 2.79, 3.19, 3.19, 3.19, 3.19], "Ti": [2.55, 2.55, 2.74, 2.74, 2.78]}, "next_atom_beyond_those_A": 4.18, "Voronoi_volume_A3": 13.9}, "nearest_atom_to_that_site_now_A": 2.51, "Cl_to_that_A": 4.72, "over_the_lowest_form_eV": {"r²SCAN": 0.88}}], "main_hops": [{"hop": 1, "between_forms": ["B", "B"], "atoms_that_move_A": [["Cl", 2.01]], "Cl_at_the_top": {"neighbours_A": {"Ti": [2.25, 2.4, 2.4], "Si": [2.77, 2.77]}, "next_atom_beyond_those_A": 3.21, "Voronoi_volume_A3": 17.9, "Bader_charge_e": -0.82}, "top_over_its_two_ends_eV": {"r²SCAN": [0.45, 0.45]}, "top_over_the_lowest_form_eV": {"r²SCAN": 0.74}}, {"hop": 2, "between_forms": ["one that isn't listed", "D"], "atoms_that_move_A": [["Si", 2.5]], "Si_at_the_top": {"neighbours_A": {"Si": [2.31, 2.44], "Ti": [2.5, 2.51, 2.58, 2.66]}, "next_atom_beyond_those_A": 3.16, "Voronoi_volume_A3": 16.5, "Bader_charge_e": -0.75}, "top_over_the_lowest_form_eV": {"r²SCAN": 1.05}}, {"hop": 3, "between_forms": ["C", "D"], "atoms_that_move_A": [["Si", 2.56]], "Si_at_the_top": {"neighbours_A": {"Si": [2.29, 2.46], "Ti": [2.5, 2.51, 2.61, 2.69]}, "next_atom_beyond_those_A": 3.26, "Voronoi_volume_A3": 16.6, "Bader_charge_e": -0.69}, "top_over_its_two_ends_eV": {"r²SCAN": [0.34, 0.28]}, "top_over_the_lowest_form_eV": {"r²SCAN": 1.16}}], "lowest_route_in_any_direction": {"hops_in_a_repeat": 18, "repeat_A": 4.78, "highest_hop": 3, "migration_barrier_eV": {"r²SCAN": 1.16, "PBEsol": 1.19, "RPBE": 1.13}}}], "at_the_interface": [{"defect": "Cl in place of Si, with one Si vacancy", "searched": {"PET-MAD": {"starts": 206, "forms": 224, "paths": 512}, "r²SCAN": {"forms": 42, "paths": 18, "further_tops_looked_at": 42}}, "forms": [{"form": "A", "Cl": {"height_A": -0.84, "neighbours_A": {"Ti": [2.65, 2.66, 2.76, 2.83], "O": [3.01], "Si": [3.07, 3.12, 3.31]}, "next_atom_beyond_those_A": 3.41, "Voronoi_volume_A3": 21.2, "from_the_nearest_Si_site_A": 0.62, "Bader_charge_e": -0.74}, "emptiest_Si_site_before_it_was_emptied": {"height_A": -1.35, "neighbours_A": {"Si": [2.29, 2.49, 2.55, 2.76, 2.93], "Ti": [2.56, 2.65, 2.78, 2.92]}, "next_atom_beyond_those_A": 3.14, "Voronoi_volume_A3": 15.5}, "nearest_atom_to_that_site_now_A": 1.57, "Cl_to_that_A": 2.67, "host_atoms_well_off_their_sites": 3, "over_the_lowest_form_eV": {"r²SCAN": 0.0}}, {"form": "B", "Cl": {"height_A": -0.23, "neighbours_A": {"Si": [2.18]}, "next_atom_beyond_those_A": 2.63, "Voronoi_volume_A3": 21.1, "from_the_nearest_Si_site_A": 1.68, "Bader_charge_e": -0.81}, "emptiest_Si_site_before_it_was_emptied": {"height_A": -1.45, "neighbours_A": {"Si": [2.41, 2.55, 2.62, 2.99, 3.07, 3.16], "Ti": [2.54, 2.6, 2.82, 2.87]}, "next_atom_beyond_those_A": 3.54, "Voronoi_volume_A3": 18.2}, "nearest_atom_to_that_site_now_A": 1.68, "Cl_to_that_A": 1.68, "host_atoms_well_off_their_sites": 1, "over_the_lowest_form_eV": {"r²SCAN": 0.08}}, {"form": "C", "Cl": {"height_A": -0.91, "neighbours_A": {"Ti": [2.62, 2.66, 2.77, 2.78], "Si": [3.0, 3.02, 3.04, 3.06], "O": [3.07, 3.14]}, "next_atom_beyond_those_A": 3.4, "Voronoi_volume_A3": 19.7, "from_the_nearest_Si_site_A": 0.38}, "emptiest_Si_site_before_it_was_emptied": {"height_A": 0.41, "neighbours_A": {"O": [1.65, 1.75]}, "next_atom_beyond_those_A": 2.29, "Voronoi_volume_A3": 12.3}, "nearest_atom_to_that_site_now_A": 1.74, "Cl_to_that_A": 1.97, "host_atoms_well_off_their_sites": 3, "over_the_lowest_form_eV": {"r²SCAN": 1.03}}, {"form": "D", "Cl": {"height_A": -0.06, "neighbours_A": {"Si": [2.13]}, "next_atom_beyond_those_A": 2.58, "Voronoi_volume_A3": 18.9, "from_the_nearest_Si_site_A": 0.64, "Bader_charge_e": -0.76}, "emptiest_Si_site_before_it_was_emptied": {"height_A": -1.35, "neighbours_A": {"Si": [2.29, 2.49, 2.55, 2.76, 2.93], "Ti": [2.56, 2.65, 2.78, 2.92]}, "next_atom_beyond_those_A": 3.14, "Voronoi_volume_A3": 15.5}, "nearest_atom_to_that_site_now_A": 1.68, "Cl_to_that_A": 2.02, "host_atoms_well_off_their_sites": 2, "over_the_lowest_form_eV": {"r²SCAN": 1.76}}], "main_hops": [{"hop": 1, "between_forms": ["C", "D"], "atoms_that_move_A": [["Si", 3.4], ["Cl", 1.53]], "Cl_at_the_top": {"height_A": 0.1, "neighbours_A": {"Si": [2.08]}, "next_atom_beyond_those_A": 2.57, "Voronoi_volume_A3": 20.2, "Bader_charge_e": -0.77}, "top_over_its_two_ends_eV": {"r²SCAN": [1.66, 0.94]}, "top_over_the_lowest_form_eV": {"r²SCAN": 2.7}}], "lowest_route_along_[110]": {"hops_in_a_repeat": 31, "repeat_A": {"[110]": 7.11, "the normal to [110]": 4.13}, "highest_hop": 1, "migration_barrier_eV": {"r²SCAN": 2.7, "PBEsol": 2.29, "RPBE": 2.39}}, "lowest_route_along_the_normal_to_[110]": {"hops_in_a_repeat": 31, "repeat_A": {"[110]": 7.11, "the normal to [110]": 4.13}, "highest_hop": 1, "migration_barrier_eV": {"r²SCAN": 2.7, "PBEsol": 2.29, "RPBE": 2.39}}}], "result": {"in the perfect crystal": {"migration_barrier_eV": {"r²SCAN": 1.16, "PBEsol": 1.19, "RPBE": 1.13}}, "along [110]": {"migration_barrier_eV": {"r²SCAN": 2.7, "PBEsol": 2.29, "RPBE": 2.39}}, "along the normal to [110]": {"migration_barrier_eV": {"r²SCAN": 2.7, "PBEsol": 2.29, "RPBE": 2.39}}, "segregation_energy_eV_negative_if_bound": {"r²SCAN": -3.75, "PBEsol": -3.47, "RPBE": -3.62}, "easiest_top_over_the_lowest_state_in_the_perfect_crystal_eV": {"r²SCAN": -1.06, "PBEsol": -1.18, "RPBE": -1.23}, "easiest_direction_less_the_perfect_crystal_eV": {"r²SCAN": 1.54, "PBEsol": 1.1, "RPBE": 1.26}, "agreement": "The methods agree on the sign. In r²SCAN, PBEsol and RPBE the migration barrier is higher along the interface. They span 0.44 eV, or 29% of the largest.", "with_the_segregation_energy_counted": {"about": "That difference plus the segregation energy is the change in the activation energy of the flux that this defect carries, while it's dilute and in equilibrium with the perfect crystal. A strongly bound one soon fills its sites, and then gains less. Another defect may carry more.", "easiest_direction_less_the_perfect_crystal_eV": {"r²SCAN": -2.21, "PBEsol": -2.37, "RPBE": -2.35}, "agreement": "The methods agree on the sign. In r²SCAN, PBEsol and RPBE that flux has a lower activation energy along the interface. They span 0.16 eV, or 7% of the largest."}, "log10_rates": {"about": "The common logarithm of (kT/h) exp(−E/kT), per second, with that migration barrier as E. The prefactor is assumed, and entropies and correlation are left out, so it may be off by a few powers of ten. It's for a defect that is already there.", "at_100_C": {"easiest direction": {"r²SCAN": -23.6, "PBEsol": -18.0, "RPBE": -19.4, "spread": 5.6}, "perfect crystal": {"r²SCAN": -2.8, "PBEsol": -3.2, "RPBE": -2.4, "spread": 0.8}}, "at_400_C": {"easiest direction": {"r²SCAN": -7.1, "PBEsol": -4.0, "RPBE": -4.7, "spread": 3.1}, "perfect crystal": {"r²SCAN": 4.5, "PBEsol": 4.2, "RPBE": 4.7, "spread": 0.5}}}}, "structures": {"of": "Cl in place of Si, with one Si vacancy, at the interface, relaxed in r²SCAN", "cell_A": [[7.1153, 4.1324, 0.0], [-7.1577, 4.1324, 0.0], [-1.769, 0.4366, 24.2586]], "interface_at_z_A": 12.13, "symbols": "Ti Ti Ti O O O O O O Si Si Si Si Si Si Si Si Si Ti Ti Ti Ti Ti Ti Ti Ti Ti Ti Ti Ti Ti Ti Ti Ti O O O O O O O O O O O O O O O O O O O O O O O O O O O O O O Si Si Si Si Si Si Si Si Si Si Si Si Si Si Si Si Si Si Si Si Si Si Si Si Si Si Si Si Si Si Si Si Si Si Si Si Si Si Si Si Si Si Cl", "lowest_form_A": [[-0.74, 3.1, 24.09], [-3.14, 7.23, 24.09], [-5.5, 3.09, 24.1], [-2.79, 7.75, 22.32], [-5.15, 3.6, 22.32], [-0.38, 3.61, 22.32], [-4.78, 6.1, 22.79], [-0.05, 6.12, 22.8], [-2.4, 2.0, 22.81], [-5.93, 4.08, 0.25], [-3.81, 5.6, 0.04], [-1.17, 4.09, 0.25], [0.94, 5.61, 0.06], [3.59, 4.08, 0.24], [-1.42, 1.47, 0.06], [-2.28, 0.86, 21.63], [-4.68, 4.95, 21.62], [0.07, 4.98, 21.63], [-0.18, 0.65, 2.2], [-2.58, 4.78, 2.2], [2.18, 4.78, 2.19], [-4.92, 4.76, 4.4], [-0.16, 4.77, 4.4], [4.61, 4.76, 4.41], [1.02, 6.8, 6.48], [-1.34, 2.68, 6.54], [3.42, 2.67, 6.53], [-3.71, 2.67, 8.68], [1.16, 2.64, 8.68], [-1.3, 6.77, 8.81], [2.2, 4.94, 10.7], [-0.17, 0.5, 10.92], [-2.44, 4.71, 11.02], [-5.0, 4.47, 12.78], [2.49, 4.68, 12.96], [-7.04, 4.49, 12.98], [-2.95, 4.73, 13.03], [-3.18, 7.03, 14.01], [-5.04, 2.91, 13.75], [-0.77, 2.66, 13.77], [3.84, 5.63, 15.06], [-5.7, 5.54, 14.83], [-1.03, 5.61, 14.84], [-3.35, 4.88, 15.62], [1.38, 4.93, 15.36], [-0.91, 0.61, 15.52], [4.21, 3.6, 16.78], [-5.38, 3.66, 16.73], [-0.55, 3.65, 16.66], [-4.9, 6.13, 17.36], [-0.06, 6.07, 17.32], [-2.26, 1.88, 17.45], [2.38, 4.25, 18.62], [-7.17, 4.21, 18.63], [-2.33, 4.21, 18.6], [-2.92, 6.64, 19.17], [-5.24, 2.56, 19.14], [-0.34, 2.6, 19.13], [-3.17, 1.37, 20.36], [-5.54, 5.44, 20.34], [-0.8, 5.49, 20.35], [-3.17, 4.8, 21.08], [1.58, 4.87, 21.08], [-7.94, 4.91, 21.07], [-4.95, 3.36, 2.28], [2.2, 2.03, 2.25], [-0.19, 3.35, 2.28], [-0.2, 6.17, 2.25], [4.56, 3.35, 2.28], [-2.56, 2.04, 2.27], [2.26, 6.14, 4.38], [-2.56, 3.38, 4.38], [-0.11, 2.02, 4.39], [2.21, 3.36, 4.36], [-2.49, 6.15, 4.41], [-0.22, 7.51, 4.37], [3.38, 5.43, 6.53], [-3.69, 4.07, 6.55], [1.02, 1.3, 6.53], [1.06, 4.03, 6.5], [-1.37, 5.39, 6.58], [5.83, 4.06, 6.58], [3.44, 4.07, 8.65], [-1.27, 1.36, 8.7], [-6.24, 4.03, 8.56], [-3.51, 5.44, 8.64], [-1.22, 4.03, 8.76], [1.08, 5.34, 8.52], [4.46, 3.56, 10.76], [-2.4, 1.91, 10.76], [-4.86, 4.53, 10.33], [1.27, 2.6, 11.23], [-0.82, 3.01, 12.12], [3.13, 3.17, 12.6], [-2.56, 5.56, 14.38], [2.42, 5.6, 14.33], [-0.11, 1.27, 14.3], [4.76, 4.99, 16.21], [-4.85, 5.06, 16.17], [-0.08, 5.07, 16.05], [3.28, 3.08, 18.01], [0.88, 7.21, 17.98], [-1.35, 3.1, 17.96], [-2.31, 5.29, 19.81], [2.45, 5.34, 19.81], [-7.05, 5.33, 19.8], [-0.1, 6.14, 11.29]], "top_of_the_easiest_route_A": [[-0.74, 3.1, 24.09], [-3.14, 7.23, 24.09], [-5.5, 3.09, 24.1], [-2.79, 7.75, 22.32], [-5.15, 3.6, 22.32], [-0.38, 3.61, 22.32], [-4.78, 6.1, 22.79], [-0.05, 6.12, 22.8], [-2.4, 2.0, 22.81], [-5.93, 4.08, 0.25], [-3.81, 5.6, 0.04], [-1.17, 4.09, 0.25], [0.94, 5.61, 0.06], [3.59, 4.08, 0.24], [-1.42, 1.47, 0.06], [-2.28, 0.86, 21.63], [-4.68, 4.95, 21.62], [0.07, 4.98, 21.63], [-0.19, 0.65, 2.2], [-2.59, 4.78, 2.2], [2.17, 4.78, 2.2], [-4.96, 4.78, 4.4], [-0.21, 4.77, 4.4], [4.54, 4.78, 4.38], [0.96, 6.84, 6.54], [-1.4, 2.7, 6.53], [3.37, 2.7, 6.56], [-3.82, 2.69, 8.62], [0.96, 2.72, 8.73], [-1.4, 6.82, 8.61], [2.19, 4.86, 10.84], [-0.1, 0.64, 11.07], [-2.64, 4.81, 11.01], [-4.97, 4.39, 12.93], [2.61, 4.64, 12.94], [-6.88, 4.85, 13.03], [-2.98, 4.8, 13.08], [-2.99, 7.06, 14.04], [-5.03, 2.84, 13.87], [-0.14, 3.09, 14.33], [4.04, 5.6, 14.96], [-5.39, 5.42, 14.88], [-0.84, 5.63, 14.77], [-3.07, 4.89, 15.72], [1.6, 4.88, 15.46], [-0.69, 0.7, 15.56], [4.37, 3.66, 16.8], [-5.11, 3.64, 16.86], [-0.41, 3.73, 16.84], [-4.72, 6.16, 17.37], [0.05, 6.14, 17.18], [-2.22, 1.96, 17.4], [2.45, 4.28, 18.6], [-7.11, 4.25, 18.57], [-2.35, 4.24, 18.64], [-2.84, 6.71, 19.21], [-5.29, 2.55, 19.21], [-0.39, 2.6, 19.22], [-3.17, 1.39, 20.39], [-5.54, 5.44, 20.35], [-0.79, 5.5, 20.36], [-3.16, 4.85, 21.1], [1.58, 4.84, 21.1], [-7.94, 4.85, 21.06], [-4.96, 3.36, 2.28], [2.18, 2.05, 2.26], [-0.2, 3.36, 2.28], [-0.22, 6.17, 2.25], [4.55, 3.35, 2.28], [-2.58, 2.06, 2.25], [2.2, 6.16, 4.4], [-2.62, 3.38, 4.38], [-0.16, 2.03, 4.4], [2.14, 3.38, 4.39], [-2.56, 6.16, 4.39], [-0.23, 7.51, 4.36], [3.32, 5.42, 6.53], [-3.74, 4.12, 6.54], [0.97, 1.33, 6.55], [1.02, 4.09, 6.54], [-1.46, 5.4, 6.51], [5.76, 4.03, 6.43], [3.4, 4.11, 8.71], [-1.19, 1.13, 8.52], [-6.11, 4.12, 8.69], [-3.8, 5.45, 8.74], [-1.31, 4.16, 8.72], [4.74, 3.45, 10.75], [-5.04, 3.36, 10.7], [2.18, 2.09, 10.89], [-2.02, 2.35, 10.23], [-0.2, 6.04, 10.79], [0.9, 5.42, 8.71], [3.42, 3.2, 12.61], [-2.39, 5.56, 14.41], [2.56, 5.54, 14.37], [0.17, 1.59, 14.49], [4.95, 5.04, 16.18], [-4.58, 5.02, 16.25], [0.07, 5.0, 15.99], [3.42, 3.15, 18.0], [0.95, 7.22, 17.96], [-1.33, 3.15, 18.02], [-2.3, 5.33, 19.82], [2.44, 5.34, 19.83], [-7.05, 5.31, 19.8], [-1.56, 2.68, 12.23]]}, "run_times": ["search for forms and paths on the learned potential PET-MAD, 2 runs (107 atoms): 38 to 4,338 s each on 16 vCPUs (AMD EPYC, AMD EPYC 9755).", "r²SCAN relaxations of forms, paths and saddles in the DFT code, 21 runs (107 atoms): 9 to 256 s each on one H100.", "force constants on the learned potential PET-MAD, from which DFT's optimiser starts, 16 runs (107 atoms): 28 to 235 s each on 8 vCPUs (AMD EPYC, AMD EPYC 9755, Intel Xeon).", "search for forms and paths on the learned potential PET-MAD, 20 runs (95 to 107 atoms): 2 to 2,135 s each on 8 vCPUs (AMD EPYC, AMD EPYC 9755, Intel Xeon).", "r²SCAN single point, with a search for lower electronic states, in the DFT code, 14 runs (95 to 108 atoms): 496 to 1,011 s each on 8 vCPUs (AMD EPYC, AMD EPYC 9755, Intel Xeon).", "PBEsol stresses of the perfect crystal, for its lattice, in the DFT code (6 atoms): 76 s on 16 vCPUs (AMD EPYC).", "PBEsol single point, with a search for lower electronic states, in the DFT code, 6 runs (95 to 108 atoms): 261 to 368 s each on 8 vCPUs (AMD EPYC, AMD EPYC 9755, Intel Xeon).", "RPBE stresses of the perfect crystal, for its lattice, in the DFT code (6 atoms): 59 s on 16 vCPUs (AMD EPYC).", "RPBE single point, with a search for lower electronic states, in the DFT code, 6 runs (95 to 108 atoms): 208 to 428 s each on 8 vCPUs (AMD EPYC, AMD EPYC 9755).", "r²SCAN relaxations of forms, paths and saddles in the DFT code, 11 runs (95 atoms): 185 to 523 s each on 8 vCPUs (AMD EPYC, AMD EPYC 9755, Intel Xeon)."]}